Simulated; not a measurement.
{"film": "amorphous In–Ga oxide (In:Ga = 3:1)", "defect": "one H in an oxygen vacancy", "series": "Single H atoms in oxygen vacancies in amorphous In–Ga oxide (In:Ga = 3:1), from site to site", "method": "Plane-wave PAW DFT in our DFT code, at the one k-point (¼, ¼, ¼) and at the film's own fixed lattice. r²SCAN found the structures, with the middle of a smooth cutoff at 330 eV in the searches and then at 540 eV. HSE06, DD-PBE0 and HISS are single points at those structures, at 510 eV. DD-PBE0 has 1/ε∞ = 0.255 of exact exchange, by the film's calculated ε∞, and HISS is a double range-separated hybrid. An even number of electrons was relaxed without spin, and then tested for a lower magnetic state in r²SCAN, but in the hybrids only at saddles with a narrow gap. \"HSE06, relaxed\" is no single point, but has each structure converged again in HSE06. At each charge DFT relaxed starting structures about the site, and for a full shell that stayed there a learned potential proposed more. The lowest form at the site was taken, which needn't be the lowest in the cell. Where hops were searched, it then settled, step by step, into any lower minimum that it reaches with its electrons kept, either over less than 0.2 eV or, if that minimum is no hop away, by a way no higher than its lowest hop. Values are for the settled form unless they say otherwise. Only forms with the H on metal were searched, and a hydroxyl beside trapped electrons may lie lower. Further electrons count as the defect's if a metal within 4.2 Å of the H has a good share of them, so their trap may be a new bond beside it. Some starts at −1 moved metals or an O by 1 to 3 Å to make room for one, and how fast such a form arises is unknown. The learned potential followed up only the first round of those starts, and only where that gave a new or lower form. A hop moves an O or H by over 1.5 Å to another site, or changes what an H is bonded to. It keeps any trapped electrons at every minimum and saddle on its way, and in r²SCAN has a barrier back of at least 0.15 eV. Its barrier is r²SCAN's highest saddle over the start, with no zero-point energy or correction for images. Where it has several, those within 0.1 eV of that one were tested too, and some lower ones, as where its prefactor is large. Its rate adds the waiting time over any of them that lengthens the wait by a quarter or more in some method. An untested one may still be the slowest. A rate is along that one way, and counts no time in any minimum but the start. A hop's end may fall further. A single hop may be undone, so these aren't the activation energies of diffusion. Climbing-image nudged elastic bands (NEBs) ran towards the likeliest neighbouring minima. A saddle was sought at each hump, and any that converged was relaxed down both sides, until saddles, or NEBs with no hump, joined the two ends, or a few rounds had run. The lowest hops found are given, with each sort of end in turn. Rates are from harmonic transition-state theory with quantum modes and no thermal expansion, times Skodje and Truhlar's tunnelling factor for a parabolic barrier. A prefactor is one saddle's rate divided by exp(−barrier/kT), so it includes the zero-point energy, which the barrier leaves out. Every method's rate has r²SCAN's prefactor, in which any other mode within 15 cm⁻¹ of zero counts as 15. The modes are the whole cell's, at the lower cutoff. Structures and charges are r²SCAN's. In, Ga and Zn count as bonded to O within 2.65, 2.35 and 2.5 Å, and to H within 2.45, 2.2 and 2.25. A bond to O is broken or made if it passes that by 0.15 Å on both sides. Coordinates are in Å from the O, the vacant site, the H or the middle of two H.", "film's_making": "The film is modelled by 8 cubic, periodic and stoichiometric cells of 180 atoms, with no surface and no hydrogen of their own. A learned potential cooled each from a melt, at 10 K/ps from 1,900 to 700 K, at no pressure. r²SCAN relaxed the cells to zero pressure, though a cube keeps a shear stress of about 1 GPa, and aged them: it put a vacancy (neutral, and +2) or a proton at each O, or a hydride beside each metal atom, relaxed, undid that and relaxed again, and kept any form that was over 0.04 eV lower with no O–O or metal–metal bond. A wider search can still find lower ones. A sputtered or ALD film isn't made so, and its structure may differ.", "known_errors": "At 34 sites r²SCAN's search was repeated with twice the effort and another seed. Of their 50 lowest barriers, 37 stayed within 0.05 eV. The rest moved by a median of 24%, and three several-fold, mostly as the defect began in another form. At the full cutoff and with opposite finite differences, 12 hops' r²SCAN prefactors moved by 0.08 of a decade (root mean square; 20%), but the harmonic approximation itself wasn't tested. Converged again in cells eight times as large, in r²SCAN at the lower cutoff, 61 barriers moved by 0.10 eV (root mean square; 12% of their mean), and most where the defect rearranges the film widely. Nine more had saddles whose filled level lay over r²SCAN's conduction edge or within 0.3 eV of it, and at least four of those ionised. Even with their electrons kept at the defect, the nine fell by 25% on average (17% in HSE06 at those structures), and two by over 75%. At the same structures, 31 r²SCAN barriers differed in VASP by 0.05 eV (root mean square; 6%). Against the RPA at the same structures, 36 barriers of defects with H were on average 12% lower in r²SCAN, and 7 to 8% in HSE06 and DD-PBE0, while HISS's scattered by 12%. For 24 of bare vacancies, the root mean square difference was 5% in HSE06 and DD-PBE0, 10% in r²SCAN and 14% in HISS.", "lab_check": "We found no measured barrier or rate that is known to be this defect's, so these values are unchecked. Models of films' anneals and transistors' drift that were built on like calculations have missed their tests against measurements.", "cell": {"atoms": "In54 Ga18 O108", "side_Å": 13.27, "film's_density_g/cm³": 6.51}, "site": "cell 1, site 148 (InGa2), an O that was chosen at random, apart from its cell's others", "charges": [{"charge": "+1", "start": {"vacant_O_site_in_the_perfect_film": {"its_metals_(and_how_many_O_each_has)": "Ga at 1.93 Å (5 O), Ga at 1.93 Å (5 O), In at 2.13 Å (5 O)", "Bader_charge_e": -1.32, "electron's_potential_energy_over_the_mean_at_O_eV": 0.23}, "hydrogen_is": "H on metal", "hydrogen": [{"nearest_O_Å": 2.577, "its_metals": "Ga at 1.76 Å (4 O), In at 1.86 Å (4 O)", "Bader_charge_e": -0.43}]}, "search": "36 relaxations at neighbouring places, 27 NEBs and 33 saddles", "ionising": "It can give electrons to the conduction band, as it becomes a hydroxyl. In r²SCAN the lowest such way found has its top 1.12 eV over the start. That is only an upper bound, and has no rate, since the band lies well over its true edge at this k-point.", "hops": [{"hop": "from H on metal to a hydroxyl", "saddles_on_the_way": 1, "H_moves_Å": [1.8], "film's_change": {"furthest_move": "O by 0.39 Å"}, "saddle": {"its_unstable_mode_moves_most": "H", "hydrogen": [{"nearest_O_Å": 1.542, "its_metals": "In at 2.00 Å (4 O), Ga at 2.01 Å (4 O)", "Bader_charge_e": -0.1}], "atoms_within_3.5_Å_of_the_moving_H_xyz": "H 0.00 0.00 0.00; O -0.02 0.49 -1.46; In -0.80 0.44 1.78; Ga 1.68 -0.70 0.87; Ga 1.65 1.40 -1.60; O 2.68 0.18 -0.43; Ga -0.73 -0.92 -2.51; O -2.42 1.38 0.65; O 1.63 0.69 2.29; O 1.56 -2.48 0.07; O 1.85 2.72 -0.24", "imaginary_wavenumber_cm⁻¹": 1085}, "end": {"hydrogen_is": "a hydroxyl", "hydrogen": [{"nearest_O_Å": 0.976, "next_O_Å": 2.77, "between_those_O_Å": 3.39, "nearest_O's_metals": "Ga at 1.99 Å (5 O), Ga at 2.01 Å (5 O)", "Bader_charge_e": 0.53}], "trapped_electrons": {"of_the_highest_filled_level": "In with 3 O has 20% (and gains 0.70 e), Ga with 4 O has 13% (and gains 0.43 e)", "closest_of_those_metals": "In–Ga at 2.70 Å, against 2.97 in the perfect film"}}, "end_over_the_start_eV": {"r²SCAN": -0.43, "HSE06": -0.55, "DD-PBE0": -0.54, "HISS": -0.47, "HSE06, relaxed": -0.55}, "barrier_eV": {"r²SCAN": 0.66, "HSE06": 0.69, "DD-PBE0": 0.71, "HISS": 0.9, "HSE06, relaxed": 0.69}, "barrier's_range_across_methods": {"eV": 0.24, "percent_of_their_mean": 33}, "repeats": [{"method": "Exact exchange with RPA correlation in our DFT code, on r²SCAN's orbitals, with a screening cutoff of 200 eV and at the same k-point and structures. The program warns of so coarse a mesh, but in one InGaZnO₄ cell a 2×2×2 one moved a level and two barriers by under 0.01 eV (about 1% of a barrier).", "barrier_eV": 0.81}], "zero-point_change_eV": -0.08, "rates": {"100 °C": {"prefactor_THz": 120.0, "log10_of_the_rate_per_second": {"r²SCAN": 5.2, "HSE06": 4.7, "DD-PBE0": 4.5, "HISS": 1.9, "HSE06, relaxed": 4.7}, "range_in_decades": 3.3, "H's_rate_over_D's": 3.1}, "250 °C": {"prefactor_THz": 48.0, "log10_of_the_rate_per_second": {"r²SCAN": 7.4, "HSE06": 7.0, "DD-PBE0": 6.8, "HISS": 5.0, "HSE06, relaxed": 7.0}, "range_in_decades": 2.4, "H's_rate_over_D's": 2.0}, "400 °C": {"prefactor_THz": 33.0, "log10_of_the_rate_per_second": {"r²SCAN": 8.6, "HSE06": 8.3, "DD-PBE0": 8.2, "HISS": 6.8, "HSE06, relaxed": 8.3}, "range_in_decades": 1.8, "H's_rate_over_D's": 1.7}}}, {"hop": "H moves among the metals", "saddles_on_the_way": 2, "H_moves_Å": [3.98], "film's_change": {"furthest_move": "O by 1.58 Å", "move_over_0.5_Å": "4 O", "bonds_broken": "1 In–O and 1 Ga–O", "bonds_made": "3 In–O and 1 Ga–O"}, "saddle": {"its_unstable_mode_moves_most": "H", "hydrogen": [{"nearest_O_Å": 2.361, "its_metals": "In at 1.91 Å (4 O), Ga at 2.09 Å (4 O), In at 2.18 Å (5 O)", "Bader_charge_e": -0.48}], "atoms_within_3.5_Å_of_the_moving_H_xyz": "H 0.00 0.00 0.00; In -1.20 -1.48 0.00; Ga 1.52 -0.41 -1.38; In -0.63 1.99 -0.63; O -0.43 1.83 1.43; O 0.35 -1.91 -1.41; O 0.53 0.98 -2.18; O -1.65 -0.64 1.85; O 2.65 0.56 -0.19; In 1.15 1.02 2.55; O -3.10 -0.83 -0.65", "imaginary_wavenumber_cm⁻¹": 171}, "end": {"hydrogen_is": "H on metal", "hydrogen": [{"nearest_O_Å": 2.472, "its_metals": "In at 1.80 Å (5 O), In at 1.86 Å (4 O)", "Bader_charge_e": -0.44}]}, "end_over_the_start_eV": {"r²SCAN": 0.71, "HSE06": 0.74, "DD-PBE0": 0.74, "HISS": 0.78, "HSE06, relaxed": 0.72}, "barrier_eV": {"r²SCAN": 0.92, "HSE06": 0.98, "DD-PBE0": 0.99, "HISS": 1.16, "HSE06, relaxed": 0.97}, "barrier's_range_across_methods": {"eV": 0.24, "percent_of_their_mean": 23}, "zero-point_change_eV": -0.06, "rates": {"100 °C": {"prefactor_THz": 23.0, "log10_of_the_rate_per_second": {"r²SCAN": 0.9, "HSE06": 0.1, "DD-PBE0": 0.0, "HISS": -2.2, "HSE06, relaxed": 0.3}, "range_in_decades": 3.2, "H's_rate_over_D's": 1.3}, "250 °C": {"prefactor_THz": 17.0, "log10_of_the_rate_per_second": {"r²SCAN": 4.4, "HSE06": 3.8, "DD-PBE0": 3.7, "HISS": 2.1, "HSE06, relaxed": 3.9}, "range_in_decades": 2.3, "H's_rate_over_D's": 1.2}, "400 °C": {"prefactor_THz": 15.0, "log10_of_the_rate_per_second": {"r²SCAN": 6.3, "HSE06": 5.8, "DD-PBE0": 5.8, "HISS": 4.5, "HSE06, relaxed": 5.9}, "range_in_decades": 1.8, "H's_rate_over_D's": 1.2}}}, {"hop": "from H on metal to a hydroxyl", "saddles_on_the_way": 1, "H_moves_Å": [2.03], "film's_change": {"furthest_move": "O by 0.40 Å"}, "saddle": {"its_unstable_mode_moves_most": "H", "hydrogen": [{"nearest_O_Å": 1.43, "next_O_Å": 2.62, "between_those_O_Å": 3.01, "nearest_O's_metals": "Ga at 1.87 Å (4 O), In at 2.20 Å (5 O), In at 2.33 Å (6 O)", "its_metals": "Ga at 1.98 Å (4 O), In at 1.99 Å (4 O)", "Bader_charge_e": -0.03}], "atoms_within_3.5_Å_of_the_moving_H_xyz": "H 0.00 0.00 0.00; O 0.13 -1.13 0.87; Ga 1.60 0.67 -0.97; In -0.85 1.80 -0.04; O 1.53 -1.14 -1.79; Ga 1.78 -1.01 1.74; O -2.04 0.95 1.49; O 1.63 2.15 0.39; O 2.74 -0.22 0.34; In 0.23 -2.68 -0.87; In -1.55 -0.88 2.27", "imaginary_wavenumber_cm⁻¹": 1178}, "end": {"hydrogen_is": "a hydroxyl", "hydrogen": [{"nearest_O_Å": 0.985, "next_O_Å": 2.56, "between_those_O_Å": 2.99, "nearest_O's_metals": "Ga at 1.91 Å (4 O), In at 2.31 Å (5 O), In at 2.50 Å (6 O)", "Bader_charge_e": 0.52}], "trapped_electrons": {"of_the_highest_filled_level": "In with 3 O has 18% (and gains 0.69 e), Ga with 4 O has 12% (and gains 0.45 e)", "closest_of_those_metals": "In–Ga at 2.70 Å, against 2.97 in the perfect film"}}, "end_over_the_start_eV": {"r²SCAN": 0.38, "HSE06": 0.28, "DD-PBE0": 0.29, "HISS": 0.41, "HSE06, relaxed": 0.24}, "barrier_eV": {"r²SCAN": 1.04, "HSE06": 1.06, "DD-PBE0": 1.08, "HISS": 1.27, "HSE06, relaxed": 1.05}, "barrier's_range_across_methods": {"eV": 0.24, "percent_of_their_mean": 21}, "zero-point_change_eV": -0.07, "rates": {"100 °C": {"prefactor_THz": 150.0, "log10_of_the_rate_per_second": {"r²SCAN": 0.1, "HSE06": -0.2, "DD-PBE0": -0.4, "HISS": -3.0, "HSE06, relaxed": -0.1}, "range_in_decades": 3.2, "H's_rate_over_D's": 3.3}, "250 °C": {"prefactor_THz": 58.0, "log10_of_the_rate_per_second": {"r²SCAN": 3.8, "HSE06": 3.5, "DD-PBE0": 3.4, "HISS": 1.5, "HSE06, relaxed": 3.6}, "range_in_decades": 2.3, "H's_rate_over_D's": 2.1}, "400 °C": {"prefactor_THz": 40.0, "log10_of_the_rate_per_second": {"r²SCAN": 5.8, "HSE06": 5.6, "DD-PBE0": 5.5, "HISS": 4.1, "HSE06, relaxed": 5.7}, "range_in_decades": 1.8, "H's_rate_over_D's": 1.7}}}]}], "note_on_the_runs": "A run of rough relaxations has up to four, with the time of all and the steps of the longest.", "run_times": ["rough r²SCAN relaxations of a search, in our DFT code, 9 runs (180 atoms): 425 to 657 s each on 8 vCPUs (AMD EPYC).", "rough r²SCAN bands, with their saddles and descents, in our DFT code, 27 runs (180 atoms): 120 to 2,451 s each on 8 vCPUs (AMD EPYC).", "r²SCAN saddle search and single point, in our DFT code, 4 runs (180 atoms): 316 to 450 s each on 8 vCPUs (AMD EPYC, Intel Xeon).", "single points in HSE06, DD-PBE0, HISS, with the search for lower states, in our DFT code, 5 runs (180 atoms): 39 to 40 s each on one H200.", "HSE06 saddle search and single point, in our DFT code, 3 runs (180 atoms): 32 to 37 s each on one H200.", "r²SCAN relaxation and single point, in our DFT code, 3 runs (180 atoms): 328 to 400 s each on 8 vCPUs (AMD EPYC).", "HSE06 relaxation and single point, in our DFT code, 3 runs (180 atoms): 22 to 27 s each on one H200.", "the whole cell's rough r²SCAN force constants, by finite differences, in our DFT code, 4 runs (180 atoms): 181 to 189 s each on one H200.", "single points in HSE06, DD-PBE0, HISS, with the search for lower states, in our DFT code (180 atoms): 41 s on one H100.", "single point with r²SCAN, then the RPA, in our DFT code, 2 runs (180 atoms): 102 s each on one H200."]}